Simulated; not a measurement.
{"series": "Adsorption of oxidants on bare wurtzite ZnO(10-10)", "what_changes": "the oxidant", "about": "These values are gathered from the members' own records, and the series may have further members that aren't given here. A pair of members is compared in the methods that have both. The methods disagree on it if two put it in opposite orders, each by more than any stated margin, and it's otherwise too close to tell if one is within that margin. Signs are counted likewise. A percentage is null where the mean size is within the margin. Agreement between methods doesn't show that they're right.", "quantities": [{"quantity": "adsorption energy, in eV", "methods_and_checks": ["Plane-wave PAW DFT, with one adsorbate in a periodic slab's cell. A learned potential proposed the poses, r²SCAN+rVV10 relaxed the best, and the other functionals took its lowest structure, which they relaxed again on metals and left as it was elsewhere, so another form may be lower in them. Each value is for the lowest structure found in which the adsorbate stays whole, counted from the clean slab and the free adsorbate, and is negative for binding. A member that reacted in every start, or in effect in its lowest structure, is missing. Reactions weren't searched for and no barrier was calculated, so a member with no remark on a lower product may be only metastable too. Members can also differ in their cell, as each one's coverage shows, and unlike surfaces in their slab's thickness and in how fully they're ended."], "members": [{"member": "H2O", "note": "0.7 per nm²; O bonded to the surface's Zn at 2.03 Å, hydrogen-bonded", "r²SCAN+rVV10": -1.28, "rev-vdW-DF2": -1.14, "RPBE-D3": -1.14, "HSE06-D3": -1.19, "ωB97M-V": -1.22}, {"member": "H2O2", "note": "0.7 per nm²; O bonded to the surface's Zn at 2.19 Å, hydrogen-bonded", "r²SCAN+rVV10": -1.59, "rev-vdW-DF2": -1.44, "RPBE-D3": -1.49, "HSE06-D3": -1.41, "ωB97M-V": -1.49}, {"member": "O2", "note": "0.7 per nm²; O partly bonded to the surface's Zn at 2.40 Å; its class is unchecked against measurements", "r²SCAN+rVV10": -0.26, "rev-vdW-DF2": -0.16, "RPBE-D3": -0.13, "HSE06-D3": -0.14, "ωB97M-V": -0.19}, {"member": "O3", "note": "0.7 per nm²; O bonded to the surface's Zn at 1.98 Å; on a denser k-mesh than usual; this state may have a partly filled band, so its energy may depend more than usual on the coverage; its own record has a doubt", "r²SCAN+rVV10": -1.23, "rev-vdW-DF2": -0.96, "RPBE-D3": -0.84}, {"member": "N2O", "note": "0.7 per nm²; N bonded to the surface's Zn at 2.21 Å", "r²SCAN+rVV10": -0.54, "rev-vdW-DF2": -0.41, "RPBE-D3": -0.36, "HSE06-D3": -0.46, "ωB97M-V": -0.46}, {"member": "CO2", "note": "0.7 per nm²; C bonded to the surface's O at 1.37 Å", "r²SCAN+rVV10": -1.28, "rev-vdW-DF2": -1.03, "RPBE-D3": -0.8, "HSE06-D3": -1.3, "ωB97M-V": -1.38}], "agreement": {"margin": 0.05, "all methods": {"on_each_member's_sign": {"agree": 6, "disagree": 0}, "on_each_pair's_order": {"agree": 12, "disagree": 1, "too_close_to_tell": 2}}, "rev-vdW-DF2 against r²SCAN+rVV10": {"on_each_member's_sign": {"agree": 6, "disagree": 0}, "on_each_pair's_order": {"agree": 12, "disagree": 0, "too_close_to_tell": 3}, "mean_difference": 0.173, "mean_absolute_difference_as_percent_of_the_mean_size": 16.8, "mean_absolute_difference_in_changes_between_members_as_percent_of_their_mean_size": 13.7}, "RPBE-D3 against r²SCAN+rVV10": {"on_each_member's_sign": {"agree": 6, "disagree": 0}, "on_each_pair's_order": {"agree": 12, "disagree": 0, "too_close_to_tell": 3}, "mean_difference": 0.237, "mean_absolute_difference_as_percent_of_the_mean_size": 23.0, "mean_absolute_difference_in_changes_between_members_as_percent_of_their_mean_size": 30.5}, "HSE06-D3 against r²SCAN+rVV10": {"on_each_member's_sign": {"agree": 5, "disagree": 0}, "on_each_pair's_order": {"agree": 9, "disagree": 0, "too_close_to_tell": 1}, "mean_difference": 0.09, "mean_absolute_difference_as_percent_of_the_mean_size": 9.9, "mean_absolute_difference_in_changes_between_members_as_percent_of_their_mean_size": 12.9}, "ωB97M-V against r²SCAN+rVV10": {"on_each_member's_sign": {"agree": 5, "disagree": 0}, "on_each_pair's_order": {"agree": 9, "disagree": 0, "too_close_to_tell": 1}, "mean_difference": 0.042, "mean_absolute_difference_as_percent_of_the_mean_size": 8.3, "mean_absolute_difference_in_changes_between_members_as_percent_of_their_mean_size": 12.4}}}]}